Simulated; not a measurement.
{"formula": "Sc11Ag4Al9", "space_group": "Cmmm", "property": "Bader charges", "method": {"name": "r²SCAN, with Bader's analysis of the density", "program": "our DFT code", "known_error": "In our tests on over 100 crystals, our DFT code's and VASP's mean charges of an element differed by 0.01 e in the median, and by about 0.3 e at most, in perchlorates, where our DFT code's match a calculation with all the electrons."}, "notes": ["Sites are numbered by element in the order of the structure's list, and are given only where an element's atoms differ by 0.05 e or more.", "A Bader charge is not an oxidation state: in a salt it's usually smaller, and in an alloy it also counts how the atoms share the space.", "Our own script averages the atoms' charges, and gives any maximum of the density on a bond between two like atoms of a non-metal or metalloid to those atoms.", "Electrons between the atoms, as in an electride, count as an atom's unless the density has a maximum there."], "structure": {"cell": {"a": 13.602, "b": 20.497, "c": 3.345}, "sites": [["Sc", "2a", 0, 0, 0], ["Sc", "4g", 0.2872, 0, 0], ["Sc", "4i", 0, 0.1607, 0], ["Sc", "4i", 0, 0.3615, 0], ["Sc", "8p", 0.2322, 0.177, 0], ["Ag", "8q", 0.153, 0.3999, 0.5], ["Al", "2c", 0.5, 0, 0.5], ["Al", "8q", 0.1042, 0.2627, 0.5], ["Al", "8q", 0.1388, 0.0731, 0.5]], "relaxed_in": "r²SCAN", "starting_structure": "a guess, made by putting other elements into a known structure and scaling its cell"}, "values": {"mean_charges_e": {"Sc": 1.39, "Ag": -1.69, "Al": -0.95}, "charges_of_unlike_sites_e": {"Sc1": 1.3, "Sc2": 1.51, "Sc3": 1.31, "Sc4": 1.5, "Sc5": 1.35, "Al1": 0.0, "Al2": -1.1, "Al3": -1.04}, "mean_basin_volumes_Å3": {"Sc": 12.4, "Ag": 25.9, "Al": 25.1}}, "ground_state": {"method": "r²SCAN", "program": "our DFT code", "energy_above_hull_meV_per_atom": 32, "magnetic_order": "none"}, "run_times": {"this_property": ["Our DFT code, r²SCAN single point with Bader charges (24 atoms, 192 k-points): 39 s on 16 vCPUs (Intel Xeon)."]}}